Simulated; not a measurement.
{"material": "Fm-3m ScAs(100) on C2/c CaGa₄O₇(110)", "family": "metals on semiconductors and insulators", "design": {"substrate": "CaGa4O7", "film": "ScAs", "fit": 1}, "method": "One abrupt interface between two stoichiometric slabs in vacuum, at 0 K, with the film strained to the substrate. Indices are on the axes of each space group's standard setting. Each crystal was relaxed beforehand in r²SCAN+rVV10 in VASP. The learned potential PET-MAD ranked its faces and endings, and with D3 chose the arrangement, and but for magnetic metals and some other magnets set the film's thinning and inner displacements and each slab's far face, which DFT holds as they are. r²SCAN+rVV10 in our DFT code (PAW, 480 eV, dipole correction) relaxed up to 6 Å on each side of the interface, and the same atoms of each slab alone, for up to three pairs of endings. The values are those of the pair with the highest work of separation less the cost of its two cuts, which is the potential's less what the bare slabs gain in DFT. Band edges are those of the unstrained bulk crystals in HSE06, plus any spin–orbit shift from r²SCAN in VASP, lined up by the atoms' potentials in each slab's middle, and followed to the interface along any field there.", "check_against_measurements": {"summary": "The barriers were compared with published measurements on 249 pairs, whatever face was measured and with a pair's two barriers related by its measured gap, and were 0.45 eV off for electrons and 0.53 for holes (root mean square), with the largest misses on wide gaps. Their differences between two substrates under one metal beat predicting none, though for electrons only narrowly without the gaps of over 5 eV, but those between two metals on one substrate didn't: they were 0.44 eV off against 0.38, though 70% of those measured at 0.2 eV or more had the right sign. The works were compared with those of 62 pairs, mostly from liquid drops on ceramics or glass and then raised by 28% (the median by which the solid metals' calculated surface energies exceed their liquids' measured surface tensions), and were 0.76 J/m² too high on average, most of all on nitrides, SiC and diamond, and their differences were worse than predicting none (1.04 against 0.54 J/m²). The dipole is unchecked. Where two metals' barriers were calculated to differ by 0.65 eV or more, the measured difference was typically a third of that, so a ranking of metals is the calculation's, and may not hold in real contacts. The 25 electron barriers that were calculated at 0.6 eV or less, with 1.5 eV or more for holes, were 0.5 eV too low on average. About a fifth of the library was added after this comparison: most of its magnets, ordered alloys and semimetals, every crystal of over 24 atoms, and those with Pr, Nd or a noble gas. Eleven electron barriers with those metals, seven of them Cr's, were then 0.77 eV off, or 0.43 without Cr on BN, which was 2.2 eV too low. Three more were stopped unfinished.", "properties": {"electron barrier": {"bar": "missed, with an error in a change of substrate of 0.63 eV, against a bar of 0.40 and 1.31 for predicting no change", "least_change_taken_as_resolved": "0.65 eV"}, "hole barrier": {"bar": "missed, with an error in a change of substrate of 0.80 eV, against a bar of 0.40 and 1.71 for predicting no change", "least_change_taken_as_resolved": "0.8 eV"}}, "failed": {"a barrier's change between two metals on one substrate": "an error of 0.44 eV, against a bar of 0.40 and 0.38 for predicting no change", "work of separation": "an error in a change of 1.04 J/m², against a bar of 0.45 and 0.54 for predicting no change"}}, "known_limit": "Against measurements of liquid metals on crystals with a gap, this method's works of separation did worse than predicting no change. They are those of ideal, clean faces, and can be many times the measured ones, above all on diamond, SiC and nitrides.", "warnings": ["Nothing tests how far the two crystals would react in time, or whether this interface could be grown. Other faces, endings or oxygen contents can give very different values."], "caution": "Some of these results are doubtful; see the notes after them.", "substrate": {"formula": "CaGa4O7", "space_group": "C2/c", "lattice_lengths_A": [13.099, 9.117, 5.619], "face": "(110)", "cells_in_the_ending": 1, "outer_planes_before_relaxing": "GaO, O at 0.7 Å, CaO at 1.1 Å, GaO at 1.5 Å", "on_the_relaxed_bare_face": "each element's outermost atom lies at a depth of 0.0 Å for O, 0.6 Å for Ga and 1.1 Å for Ca", "hse06_gap_eV": 4.48, "r2scan_rvv10_gap_without_spin_orbit_coupling_eV": 3.27, "spin_orbit_coupling_included": true, "bare_ionisation_energy_eV": 7.76, "bare_electron_affinity_eV": 3.28}, "film": {"formula": "ScAs", "space_group": "Fm-3m", "lattice_lengths_A": [5.47, 5.47, 5.47], "face": "(100)", "cells_in_the_ending": 1, "outer_planes_before_relaxing": "ScAs, ScAs at 2.7 Å", "on_the_relaxed_bare_face": "each element's outermost atom lies at a depth of 0.0 Å for As and 0.2 Å for Sc", "note": "The lattice lengths are the unstrained crystal's, and the bare levels the strained film's.", "bare_work_function_eV": 4.33}, "fit": "6 cells of ScAs(100) on 2 of CaGa₄O₇(110), with [03-1] along [1-12], in 87.7 Å² and 204 atoms; the film is strained by +1.2% and −3.5% in the plane and +0.7% along its normal", "values": {"electron_barrier_eV": 0.52, "hole_barrier_eV": 3.97, "work_of_separation_J_per_m2": 1.68, "shortest_distance_across_A": 1.99, "interface_dipole_eV": 0.54}, "standard_errors": {}, "definitions": {"electron_barrier_eV": "The substrate's conduction edge less the Fermi level.", "hole_barrier_eV": "The Fermi level less the substrate's valence edge.", "work_of_separation_J_per_m2": "The energy to part the interface into two relaxed slabs, with the film still strained.", "shortest_distance_across_A": "The shortest distance between an atom of the substrate and one of the film.", "interface_dipole_eV": "How far joining raises the film's levels against the substrate's, from where a common vacuum level puts them."}, "search": ["the learned potential PET-MAD, with D3's dispersion, relaxed 32 placings, and has a work of separation of 1.82 J/m² for this one", "CaGa₄O₇ ends, before relaxing and in one cell of its face, in GaO, O at 0.7 Å, CaO at 1.1 Å, GaO at 1.5 Å", "ScAs ends, before relaxing and in one cell of its face, in ScAs, ScAs at 2.7 Å"], "other_endings": [], "bonding": "shortest distance across 1.99 Å (Sc–O, the film's atom first); contacts within 1.17 times their covalent radii and 0.7 Å of both atoms' shortest: Sc–O 5.7 per nm² at 1.99–2.40 Å, As–Ga 2.3 per nm² at 2.36–2.37 Å, Sc–Ga 1.1 per nm² at 2.88 Å, As–Ca 2.3 per nm² at 3.05–3.16 Å, Sc–Ca 1.1 per nm² at 3.81 Å", "structure": {"cell_A": [[3.936, 7.8, 0.0], [-7.301, 7.8, 0.0], [0.0, 0.0, 48.0]], "symbols": "O Ga O O Ca O Ga Ga O O Ga O O Ga O O Ga Ga O Ca O O Ga O O Ga O O Ca O Ga Ga O O Ga O O Ga O O Ga Ga O Ca O O Ga O O Ga O O Ca O Ga Ga O O Ga O O Ga O O Ga Ga O Ca O O Ga O O Ga O O Ca O Ga Ga O O Ga O O Ga O O Ga Ga O Ca O O Ga O O Ga O O Ca O Ga Ga O O Ga O O Ga O O Ga Ga O Ca O O Ga O O Ga O O Ca O Ga Ga O O Ga O O Ga O O Ga Ga O Ca O O Ga O Sc As Sc As Sc As Sc As Sc As Sc As Sc As Sc As Sc As Sc As Sc As Sc As Sc As Sc As Sc As Sc As Sc As Sc As Sc As Sc As Sc As Sc As Sc As Sc As Sc As Sc As Sc As Sc As Sc As Sc As", "substrate_atoms": 144, "positions_from_the_learned_potential_A": [[-4.04, 13.9, 6.79], [-0.85, 5.44, 7.41], [-4.72, 9.76, 7.49], [0.4, 6.65, 7.73], [-6.48, 8.63, 7.91], [-0.76, 3.87, 8.27], [2.11, 6.28, 8.22], [-4.17, 10.86, 8.72], [3.02, 7.57, 9.14], [2.03, 4.6, 9.09], [0.44, 3.84, 9.74], [0.77, 2.06, 9.9], [-3.7, 10.29, 10.42], [-3.19, 8.53, 10.55], [0.79, 7.77, 11.1], [-0.19, 4.8, 11.12], [-6.0, 9.16, 11.51], [0.66, 6.13, 12.01], [-2.04, 8.44, 12.03], [-3.64, 11.65, 12.31], [2.39, 5.76, 12.5], [-5.41, 10.24, 12.82], [3.47, 7.05, 13.28], [-0.42, 6.46, 13.48], [-0.69, 3.42, 14.19], [1.03, 2.84, 14.38], [2.62, 7.45, 14.84], [-5.19, 11.92, 15.16], [0.85, 6.04, 15.35], [-6.38, 9.25, 15.64], [-3.46, 11.56, 15.65], [-2.41, 8.51, 16.17], [-0.92, 5.11, 16.53], [-3.57, 9.92, 16.58], [-5.22, 9.18, 17.1], [0.85, 7.41, 17.25], [-1.96, 7.81, 17.81], [-3.2, 13.83, 17.96], [2.46, 5.29, 18.48], [-5.81, 10.11, 18.54], [1.3, 6.7, 18.89], [-4.95, 11.46, 19.41], [-0.35, 5.97, 19.43], [-0.28, 1.38, 19.71], [-3.23, 11.09, 19.9], [1.89, 7.77, 20.22], [-0.46, 4.58, 20.68], [1.26, 3.99, 20.87], [-6.31, 8.75, 21.59], [-4.58, 8.17, 21.78], [-3.0, 12.78, 22.24], [-3.5, 9.45, 22.56], [-4.77, 11.37, 22.75], [0.91, 6.87, 23.16], [-0.09, 1.33, 23.03], [-0.71, 6.02, 23.59], [0.71, 2.67, 23.96], [3.77, 7.51, 23.99], [2.13, 6.8, 24.56], [2.49, 5.01, 24.69], [-0.39, 5.32, 25.29], [0.15, 3.57, 25.42], [-3.21, 10.66, 25.68], [1.76, 7.52, 26.18], [-4.22, 12.13, 26.27], [-3.31, 8.96, 26.42], [1.42, 3.54, 26.8], [-0.35, 6.79, 27.17], [0.13, 0.95, 27.88], [-3.41, 12.89, 27.71], [-5.82, 10.07, 28.12], [-4.22, 9.09, 28.01], [-2.36, 6.1, 6.79], [-2.54, 13.24, 7.41], [0.9, 9.76, 7.49], [-5.22, 6.65, 7.73], [-0.86, 8.63, 7.91], [-2.44, 11.67, 8.27], [-3.5, 6.28, 8.22], [-2.49, 3.06, 8.72], [-2.6, 7.57, 9.14], [-3.59, 4.6, 9.09], [-1.25, 11.64, 9.74], [-0.92, 9.86, 9.9], [-2.02, 2.49, 10.42], [2.43, 8.53, 10.55], [-4.83, 7.77, 11.1], [-1.87, 12.6, 11.12], [-0.38, 9.16, 11.51], [-4.95, 6.13, 12.01], [-0.35, 0.64, 12.03], [-1.96, 3.85, 12.31], [-3.23, 5.76, 12.5], [0.21, 10.24, 12.82], [-2.15, 7.05, 13.28], [-6.04, 6.46, 13.48], [-2.38, 11.22, 14.19], [-0.65, 10.64, 14.38], [-3.0, 7.45, 14.84], [-3.5, 4.12, 15.16], [-4.77, 6.04, 15.35], [-0.76, 9.25, 15.64], [-1.78, 3.76, 15.65], [3.21, 8.51, 16.17], [-2.6, 12.91, 16.53], [-1.88, 2.12, 16.58], [0.4, 9.18, 17.1], [-4.77, 7.41, 17.25], [3.66, 7.81, 17.81], [-1.51, 6.03, 17.96], [-3.16, 5.29, 18.48], [-0.19, 10.11, 18.54], [-4.32, 6.7, 18.89], [-3.27, 3.66, 19.41], [-2.04, 13.77, 19.43], [-1.96, 9.18, 19.71], [-1.54, 3.29, 19.9], [-3.73, 7.77, 20.22], [-2.15, 12.38, 20.68], [-0.42, 11.79, 20.87], [-0.69, 8.75, 21.59], [1.03, 8.17, 21.78], [-1.32, 4.97, 22.24], [2.12, 9.45, 22.56], [-3.09, 3.57, 22.75], [-4.69, 6.7, 22.93], [-1.78, 9.05, 23.02], [-2.42, 13.89, 23.52], [-0.91, 10.4, 23.87], [-1.92, 7.41, 23.94], [-3.55, 6.63, 24.39], [-3.11, 4.88, 24.66], [-2.01, 13.16, 25.16], [-1.53, 11.4, 25.21], [-1.43, 2.81, 26.19], [-4.31, 7.66, 25.66], [-2.67, 4.23, 26.32], [2.33, 8.98, 27.14], [-0.4, 11.25, 26.68], [-5.91, 6.81, 27.05], [-1.6, 8.6, 26.86], [-2.46, 5.38, 27.7], [-0.8, 9.91, 27.87], [0.78, 8.93, 28.16], [-3.33, 8.77, 41.02], [-5.15, 10.72, 41.21], [-5.15, 10.72, 38.39], [-3.33, 8.77, 38.37], [-3.33, 8.77, 35.64], [-5.15, 10.72, 35.64], [-5.15, 10.69, 32.97], [-3.34, 8.78, 32.81], [-3.42, 8.8, 29.95], [-5.22, 10.81, 30.27], [-3.24, 12.67, 41.02], [2.24, 6.82, 41.21], [2.24, 6.82, 38.39], [-3.24, 12.67, 38.37], [-3.23, 12.67, 35.64], [2.24, 6.82, 35.64], [2.27, 6.81, 32.92], [-3.23, 12.63, 32.81], [-3.28, 12.73, 29.67], [2.19, 6.77, 30.16], [0.22, 0.97, 41.02], [-1.6, 2.92, 41.21], [-1.6, 2.92, 38.39], [0.22, 0.97, 38.37], [0.23, 0.97, 35.64], [-1.6, 2.92, 35.64], [-1.62, 2.93, 32.9], [0.23, 0.95, 32.91], [0.11, 0.85, 30.21], [-1.5, 3.01, 30.16], [0.32, 4.87, 41.02], [-1.5, 6.82, 41.21], [-1.5, 6.82, 38.39], [0.32, 4.87, 38.37], [0.32, 4.87, 35.64], [-1.5, 6.82, 35.64], [-1.55, 6.84, 32.9], [0.32, 4.89, 33.0], [0.28, 4.95, 30.45], [-1.41, 6.97, 30.15], [0.41, 8.77, 41.02], [-1.41, 10.72, 41.21], [-1.41, 10.72, 38.39], [0.42, 8.77, 38.37], [0.42, 8.77, 35.64], [-1.41, 10.72, 35.64], [-1.4, 10.74, 32.89], [0.42, 8.78, 32.94], [0.55, 8.84, 30.23], [-1.39, 10.8, 29.98], [-3.43, 4.87, 41.02], [-5.25, 6.82, 41.21], [-5.25, 6.82, 38.39], [-3.43, 4.87, 38.37], [-3.42, 4.87, 35.64], [-5.25, 6.82, 35.64], [-5.25, 6.76, 32.82], [-3.43, 4.87, 32.83], [-3.14, 5.05, 29.54], [-5.24, 6.77, 30.04]], "relaxed_positions_A": [[-4.04, 13.9, 6.79], [-0.85, 5.44, 7.41], [-4.72, 9.76, 7.49], [0.4, 6.65, 7.73], [-6.48, 8.63, 7.91], [-0.76, 3.87, 8.27], [2.11, 6.28, 8.22], [-4.17, 10.86, 8.72], [3.02, 7.57, 9.14], [2.03, 4.6, 9.09], [0.44, 3.84, 9.74], [0.77, 2.06, 9.9], [-3.7, 10.29, 10.42], [-3.19, 8.53, 10.55], [0.79, 7.77, 11.1], [-0.19, 4.8, 11.12], [-6.0, 9.16, 11.51], [0.66, 6.13, 12.01], [-2.04, 8.44, 12.03], [-3.64, 11.65, 12.31], [2.39, 5.76, 12.5], [-5.41, 10.24, 12.82], [3.47, 7.05, 13.28], [-0.42, 6.46, 13.48], [-0.69, 3.42, 14.19], [1.03, 2.84, 14.38], [2.62, 7.45, 14.84], [-5.19, 11.92, 15.16], [0.85, 6.04, 15.35], [-6.38, 9.25, 15.64], [-3.46, 11.56, 15.65], [-2.41, 8.51, 16.17], [-0.92, 5.11, 16.53], [-3.57, 9.92, 16.58], [-5.22, 9.18, 17.1], [0.85, 7.41, 17.25], [-1.96, 7.81, 17.81], [-3.2, 13.83, 17.96], [2.46, 5.29, 18.48], [-5.81, 10.11, 18.54], [1.3, 6.7, 18.89], [-4.95, 11.46, 19.41], [-0.35, 5.97, 19.43], [-0.28, 1.38, 19.71], [-3.23, 11.09, 19.9], [1.89, 7.77, 20.22], [-0.46, 4.58, 20.68], [1.26, 3.99, 20.87], [-6.31, 8.75, 21.59], [-4.58, 8.17, 21.78], [-3.0, 12.78, 22.24], [-3.5, 9.45, 22.56], [-4.77, 11.37, 22.75], [0.91, 6.85, 23.13], [-0.09, 1.33, 23.04], [-0.72, 6.01, 23.6], [0.7, 2.7, 23.94], [3.77, 7.51, 23.98], [2.12, 6.79, 24.55], [2.54, 5.01, 24.66], [-0.34, 5.34, 25.28], [0.15, 3.57, 25.42], [-3.22, 10.66, 25.67], [1.74, 7.52, 26.15], [-4.22, 12.13, 26.28], [-3.3, 8.96, 26.41], [1.43, 3.52, 26.77], [-0.36, 6.79, 27.18], [0.13, 0.95, 27.84], [-3.4, 12.89, 27.7], [-5.82, 10.06, 28.11], [-4.22, 9.08, 27.99], [-2.36, 6.1, 6.79], [-2.54, 13.24, 7.41], [0.9, 9.76, 7.49], [-5.22, 6.65, 7.73], [-0.86, 8.63, 7.91], [-2.44, 11.67, 8.27], [-3.5, 6.28, 8.22], [-2.49, 3.06, 8.72], [-2.6, 7.57, 9.14], [-3.59, 4.6, 9.09], [-1.25, 11.64, 9.74], [-0.92, 9.86, 9.9], [-2.02, 2.49, 10.42], [2.43, 8.53, 10.55], [-4.83, 7.77, 11.1], [-1.87, 12.6, 11.12], [-0.38, 9.16, 11.51], [-4.95, 6.13, 12.01], [-0.35, 0.64, 12.03], [-1.96, 3.85, 12.31], [-3.23, 5.76, 12.5], [0.21, 10.24, 12.82], [-2.15, 7.05, 13.28], [-6.04, 6.46, 13.48], [-2.38, 11.22, 14.19], [-0.65, 10.64, 14.38], [-3.0, 7.45, 14.84], [-3.5, 4.12, 15.16], [-4.77, 6.04, 15.35], [-0.76, 9.25, 15.64], [-1.78, 3.76, 15.65], [3.21, 8.51, 16.17], [-2.6, 12.91, 16.53], [-1.88, 2.12, 16.58], [0.4, 9.18, 17.1], [-4.77, 7.41, 17.25], [3.66, 7.81, 17.81], [-1.51, 6.03, 17.96], [-3.16, 5.29, 18.48], [-0.19, 10.11, 18.54], [-4.32, 6.7, 18.89], [-3.27, 3.66, 19.41], [-2.04, 13.77, 19.43], [-1.96, 9.18, 19.71], [-1.54, 3.29, 19.9], [-3.73, 7.77, 20.22], [-2.15, 12.38, 20.68], [-0.42, 11.79, 20.87], [-0.69, 8.75, 21.59], [1.03, 8.17, 21.78], [-1.32, 4.97, 22.24], [2.12, 9.45, 22.56], [-3.09, 3.57, 22.75], [-4.69, 6.69, 22.91], [-1.78, 9.05, 23.03], [-2.42, 13.88, 23.53], [-0.93, 10.44, 23.83], [-1.92, 7.41, 23.92], [-3.56, 6.62, 24.39], [-3.05, 4.89, 24.64], [-1.95, 13.18, 25.15], [-1.54, 11.4, 25.21], [-1.43, 2.81, 26.16], [-4.32, 7.68, 25.64], [-2.66, 4.24, 26.32], [2.33, 8.98, 27.12], [-0.39, 11.24, 26.64], [-5.92, 6.83, 27.06], [-1.58, 8.61, 26.81], [-2.45, 5.37, 27.7], [-0.78, 9.91, 27.85], [0.79, 8.93, 28.15], [-3.34, 8.78, 41.03], [-5.16, 10.72, 41.22], [-5.16, 10.72, 38.4], [-3.33, 8.77, 38.38], [-3.33, 8.77, 35.65], [-5.16, 10.72, 35.65], [-5.15, 10.71, 32.98], [-3.34, 8.78, 32.82], [-3.43, 8.79, 29.95], [-5.22, 10.81, 30.26], [-3.24, 12.68, 41.03], [2.24, 6.82, 41.22], [2.24, 6.82, 38.4], [-3.24, 12.67, 38.38], [-3.24, 12.67, 35.65], [2.24, 6.82, 35.65], [2.26, 6.81, 32.93], [-3.24, 12.64, 32.83], [-3.28, 12.72, 29.68], [2.2, 6.78, 30.15], [0.22, 0.97, 41.03], [-1.6, 2.92, 41.22], [-1.6, 2.92, 38.4], [0.22, 0.97, 38.38], [0.22, 0.97, 35.65], [-1.6, 2.92, 35.65], [-1.62, 2.93, 32.91], [0.23, 0.95, 32.92], [0.12, 0.86, 30.24], [-1.5, 3.0, 30.15], [0.32, 4.87, 41.03], [-1.51, 6.82, 41.22], [-1.51, 6.82, 38.4], [0.32, 4.87, 38.38], [0.32, 4.87, 35.65], [-1.51, 6.82, 35.65], [-1.54, 6.85, 32.91], [0.31, 4.89, 33.01], [0.29, 4.96, 30.45], [-1.42, 6.98, 30.15], [0.41, 8.78, 41.03], [-1.41, 10.72, 41.22], [-1.41, 10.72, 38.4], [0.41, 8.77, 38.38], [0.41, 8.77, 35.65], [-1.41, 10.72, 35.65], [-1.4, 10.74, 32.91], [0.42, 8.79, 32.95], [0.54, 8.84, 30.24], [-1.39, 10.8, 29.95], [-3.43, 4.87, 41.03], [-5.25, 6.82, 41.22], [-5.25, 6.82, 38.4], [-3.43, 4.87, 38.38], [-3.43, 4.87, 35.65], [-5.25, 6.82, 35.65], [-5.25, 6.77, 32.84], [-3.43, 4.87, 32.84], [-3.15, 5.05, 29.56], [-5.25, 6.77, 30.03]], "largest_force_eV_per_A": 0.043}, "notes_on_the_results": {"warnings": ["ScAs has few states at its Fermi level, which its faces, strain or doping can therefore move, and it's calculated without spin–orbit coupling."]}, "run_times": ["structure search with the learned potential PET-MAD and D3 (204 atoms): 448 s on 16 vCPUs (AMD EPYC).", "r²SCAN+rVV10 potentials and edges of a bulk crystal in our DFT code (24 atoms): 10 s on 16 vCPUs (AMD EPYC).", "HSE06 band edges of a bulk crystal in our DFT code (24 atoms): 11 s on 60 vCPUs (AMD EPYC).", "r²SCAN+rVV10 relaxation of a slab in our DFT code, 3 runs (60 to 204 atoms): 24 to 623 s each on 16 vCPUs (AMD EPYC, Intel Xeon).", "r²SCAN+rVV10 single point of a slab in our DFT code, 2 runs (144 to 204 atoms): 199 to 475 s each on 60 vCPUs (Intel Xeon).", "r²SCAN+rVV10 single point of a slab in our DFT code (60 atoms): 139 s on 16 vCPUs (Intel Xeon)."]}